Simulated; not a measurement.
{"material": "amorphous Si₃₆La₃₂Sc₂₂Ta₁₀ oxide", "family": "silicate, aluminate and oxynitride glasses", "design": {"Al": 0, "Mg": 0, "Sr": 0, "La": 32, "Y": 0, "Sc": 22, "Ta": 10, "Ti": 0, "nitrogen": 0}, "nominal_atomic_percent": {"Si": 12.95, "La": 11.51, "Sc": 7.91, "Ta": 3.6, "O": 64.03}, "method": "One small cell of this glass, which a learned potential quenched from the melt. r²SCAN in the DFT code relaxed the atoms without spin, in a cell whose volume the potential had set, and HSE06 was run on the result. A gap lies between a cell's highest filled and lowest empty levels at Γ, so tail and defect states count. The formation energy is from the elements' crystals and O₂ and N₂ molecules, with no correction. The quench is many orders of magnitude faster than any real melt's, and the glass has no hydrogen or pores, so a deposited film may be denser or lighter. This composition may crystallise or unmix when it is really melted.", "check_against_measurements": "None of these values has been checked against measurements.", "atoms_in_the_cell": {"La": 9, "O": 51, "Sc": 7, "Si": 11, "Ta": 2}, "shows_crystalline_order": false, "formation_energy_ev_per_atom": -3.405, "r2scan_gap_ev": 4.339, "hse06_gap_ev": 5.53, "relaxation": {"converged": true, "steps": 10, "energy_change_ev": -0.174, "largest_force_left_ev_per_angstrom": 0.024}, "structure_from_the_learned_potential": {"cubic_cell_side_angstrom": 10.375, "positions_angstrom": {"La": [[4.465, 0.207, 1.837], [8.923, 5.58, 2.815], [7.607, 2.813, 7.534], [1.148, 2.996, 8.299], [2.482, 6.345, 5.656], [4.011, 3.933, 1.182], [5.659, 10.164, 5.671], [7.739, 6.76, 6.393], [8.419, 9.696, 1.873]], "O": [[8.048, 0.12, 6.252], [5.298, 5.768, 1.754], [5.733, 4.486, 6.846], [8.011, 4.986, 0.7], [2.615, 2.251, 2.485], [2.893, 0.966, 7.209], [0.996, 4.646, 6.437], [9.629, 7.07, 4.804], [6.938, 5.523, 4.12], [1.62, 8.345, 4.468], [6.513, 0.366, 3.26], [6.33, 8.052, 4.855], [3.649, 0.561, 4.331], [0.043, 0.795, 1.206], [3.655, 3.318, 8.184], [1.994, 5.659, 1.923], [3.678, 5.937, 7.675], [9.176, 8.661, 7.842], [8.657, 1.765, 3.318], [9.344, 3.846, 8.957], [4.406, 5.906, 4.392], [5.656, 1.377, 7.721], [2.047, 1.32, 9.75], [1.476, 7.876, 7.6], [7.979, 6.169, 8.865], [5.328, 4.763, 9.515], [6.718, 2.307, 5.151], [4.59, 1.871, 0.103], [0.524, 10.143, 6.739], [0.593, 9.566, 9.491], [9.667, 9.626, 3.961], [1.268, 1.5, 4.506], [9.84, 2.522, 6.399], [2.267, 9.796, 1.262], [8.531, 0.864, 8.719], [6.49, 9.722, 0.393], [10.182, 3.938, 4.12], [5.444, 7.585, 9.422], [0.062, 3.923, 1.533], [4.327, 9.807, 9.222], [6.02, 2.963, 2.82], [8.655, 4.717, 6.191], [3.797, 8.708, 6.48], [2.029, 4.2, 10.142], [6.723, 9.263, 8.046], [3.575, 3.227, 4.769], [7.26, 7.498, 2.135], [0.084, 7.755, 2.365], [4.308, 8.227, 2.633], [2.754, 7.426, 10.317], [10.346, 5.916, 10.312]], "Sc": [[0.272, 2.339, 2.671], [9.767, 0.785, 5.301], [3.396, 7.797, 8.571], [5.482, 4.097, 4.729], [2.397, 9.911, 5.812], [6.432, 6.19, 0.132], [2.339, 7.728, 1.741]], "Si": [[4.619, 4.656, 8.052], [0.415, 9.029, 7.962], [10.043, 4.028, 5.72], [2.815, 1.985, 4.097], [7.022, 1.916, 3.578], [0.068, 8.193, 3.944], [8.956, 5.204, 9.745], [5.826, 9.149, 9.433], [1.056, 4.98, 0.779], [8.186, 10.0, 7.802], [1.244, 0.197, 0.253]], "Ta": [[4.051, 1.389, 8.661], [5.677, 7.002, 3.304]]}}, "structure_relaxed_by_dft": {"cubic_cell_side_angstrom": 10.375, "positions_angstrom": {"La": [[4.471, 0.179, 1.832], [8.907, 5.62, 2.775], [7.624, 2.84, 7.536], [1.12, 2.978, 8.286], [2.516, 6.313, 5.6], [3.996, 3.917, 1.196], [5.614, 10.172, 5.696], [7.73, 6.762, 6.357], [8.443, 9.703, 1.909]], "O": [[8.057, 0.158, 6.284], [5.303, 5.744, 1.732], [5.717, 4.463, 6.842], [7.995, 4.98, 0.654], [2.602, 2.248, 2.524], [3.021, 0.819, 7.21], [0.994, 4.639, 6.425], [9.608, 7.052, 4.791], [6.918, 5.539, 4.126], [1.582, 8.315, 4.494], [6.522, 0.366, 3.28], [6.311, 8.079, 4.808], [3.623, 0.508, 4.35], [0.076, 0.802, 1.246], [3.649, 3.28, 8.148], [1.939, 5.701, 1.919], [3.663, 5.917, 7.667], [9.2, 8.697, 7.866], [8.651, 1.78, 3.301], [9.386, 3.866, 8.953], [4.379, 5.86, 4.333], [5.697, 1.402, 7.777], [2.054, 1.312, 9.739], [1.553, 8.076, 7.541], [7.986, 6.158, 8.813], [5.312, 4.728, 9.492], [6.732, 2.323, 5.162], [4.586, 1.854, 0.138], [0.509, 10.279, 6.821], [0.586, 9.567, 9.549], [9.63, 9.624, 4.041], [1.239, 1.513, 4.528], [9.812, 2.553, 6.378], [2.287, 9.782, 1.25], [8.543, 0.889, 8.749], [6.516, 9.701, 0.401], [10.196, 3.987, 4.095], [5.458, 7.568, 9.403], [0.077, 3.91, 1.497], [4.364, 9.794, 9.209], [5.991, 2.951, 2.853], [8.654, 4.738, 6.18], [3.856, 8.617, 6.374], [2.026, 4.236, 10.113], [6.745, 9.282, 8.06], [3.587, 3.168, 4.81], [7.252, 7.486, 2.139], [0.011, 7.823, 2.377], [4.28, 8.187, 2.603], [2.718, 7.384, 10.272], [10.317, 5.95, 10.342]], "Sc": [[0.283, 2.37, 2.661], [9.778, 0.797, 5.336], [3.422, 7.783, 8.581], [5.46, 4.072, 4.725], [2.386, 9.79, 5.874], [6.406, 6.139, 0.112], [2.347, 7.728, 1.708]], "Si": [[4.594, 4.631, 8.034], [0.417, 9.119, 7.999], [10.041, 4.052, 5.695], [2.801, 1.937, 4.131], [7.021, 1.919, 3.592], [0.04, 8.201, 3.968], [8.959, 5.224, 9.721], [5.85, 9.128, 9.44], [1.047, 5.001, 0.754], [8.199, 10.033, 7.829], [1.264, 0.218, 0.276]], "Ta": [[4.086, 1.39, 8.672], [5.69, 6.997, 3.295]]}}, "run_times": ["a learned potential's quench at 7 K/ps in LAMMPS, 4 melts to a run, 4 runs (400 to 401 atoms): 3,427 to 4,144 s each on 4 vCPUs (AMD EPYC).", "a learned potential's quench of 6 small cells in LAMMPS (78 atoms): 211 s on 4 vCPUs (AMD EPYC).", "r²SCAN relaxation, 6 runs (78 to 80 atoms): 45 to 288 s each on 16 vCPUs (AMD EPYC, Intel Xeon).", "r²SCAN single point, 6 runs (78 to 80 atoms): 8 to 17 s each on 16 vCPUs (Intel Xeon).", "HSE06 single point, 6 runs (78 to 80 atoms): 16 to 48 s each on 16 vCPUs (AMD EPYC, Intel Xeon)."]}